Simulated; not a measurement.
{"reaction": "Ir(acac)(cod) + (CH3)2NNH2 → Ir(CH3N(CH3)NH)(cod) + Hacac", "what": "Protolysis in the gas: the CH3N(CH3)NH of (CH3)2NNH2 takes the place of acac on Ir, and that leaves with its H.", "abbreviations": {"Hacac": "acetylacetone (enol), C5H8O2", "acac": "acetylacetonate, C5H7O2", "cod": "1,5-cyclooctadiene, C8H12"}, "about": "One reaction of two uncharged molecules in the gas. The first is a precursor for atomic layer or chemical vapour deposition, a fragment of one or the product of its earlier exchanges, and the other a co-reactant, etchant, by-product or radical that it may meet. Such reactions run where doses overlap, and are only analogues of those on a surface. The reaction was listed by rule, so the same pair may react faster in another way, and its molecules may never have been made. Each is taken as a monomer, though some, such as BH3 and many of Al's, dimerise. Formulas show which atoms are joined, and no multiple bonds.", "method": {"program": "PySCF 2.15.1, in Gaussian basis sets with density fitting. Elements beyond Kr have scalar-relativistic core potentials, and lighter ones no relativity.", "search": "The learned potential OrbMol-v2 searched each molecule's shapes, conformers and spins. It sought the path from random guesses with the bonds half made, and by drawing the free molecules together, and followed each saddle down on both sides. Isomers of one complex are taken to interconvert freely.", "structures": "The lowest few forms of each molecule and the lowest path's saddles were relaxed in ωB97X-D3(BJ), in def2-TZVP with def2-SVP on C and H. So were that path's intermediates, and the reactants' complex and the deepest one where the potential binds them by over 34 kJ/mol, in one whole spin. That functional also gave the harmonic vibrations (by finite differences), the dipoles, the Mayer bond orders and the Hirshfeld charges, whose free atoms are spherical, spin-restricted Hartree–Fock ones.", "energies": "Single points on those structures in def2-TZVPD, with no counterpoise correction. ωB97M-V is the main method, and each molecule has the spin that is lowest in it. Open shells are unrestricted, and so is a singlet saddle, pair's complex or molecule with a partly filled d shell, where ωB97X-D3(BJ) finds that lower. Those states were tested for stability only in that functional, from which the others start. The d⁰ molecules of Cr, Ru and Os were tested too, unless a doubt says otherwise, but are taken as open shells only where all four functionals prefer that by 8 kJ/mol or more, since exact exchange favours it. Other singlet molecules are restricted and untested. r²SCAN has no exact exchange, and usually puts barriers too low. Spin–orbit coupling is left out, but for the levels of free O, OH and halogen atoms, which are from separate first-order PBE0 runs in our DFT code.", "thermal_terms": "Ideal gases at 1 bar, of rigid rotors with unscaled harmonic vibrations, each in one conformer. The entropy of modes under about 100 cm⁻¹ is damped by Grimme's formula. All the methods share these terms.", "rates": "Transition-state theory from the free reactants over each saddle, with Eckart's tunnelling. That is in series with their meeting, as hard spheres 5 Å across, and with the products' parting, by detailed balance with such a meeting (or for a single product, with its falling apart at kT/h). They're forward rates, in the limit of high pressure, with any complex in a steady state. An error of 10 kJ/mol changes one eightfold at 300 °C. The shared entropies' error can be tenfold too, and isn't in the spread."}, "known_errors": ["Against measurements on small molecules, ωB97M-V missed three of our five marks. Its reaction enthalpies are off by 7 kJ/mol on average (8%) in 27 cases with no transition metal, which passed, and by 20 (24%) in 14 with one, which missed. Its 16 rates of abstraction are off threefold on average, which passed. Its 12 other rates are off twentyfold, and their changes between like cases by 106%, which missed. The worst are its only two of transition metals: Ti(NMe2)4 with NH3 is ten million times too slow, for no known reason, and Fe(CO)4 with H2, which changes spin, 20,000 times too fast. Its 20 activation energies are off by 7 kJ/mol (42%), which missed. In that order CCSD(T), which lacks that Ti case, is off by 6%, 16%, elevenfold, eightfold and 21%. Four more cases have no calculated rate. Nearly all the rates are of silanes and germanes, and none is of Mo, W, Ru, Rh or Ir, nor of an exchange between centres, a silylation, an addition to an oxo or a transfer of O.", "In 47 random cases with a rate, most of them small, a separate search from other random starts gave one over ten times higher in 1 (2%), by 300,000 times, and over ten times lower in 2.", "DFT refines only the potential's lowest saddle for a stage, unless that fails. "], "molecules": {"Ir(acac)(cod)": {"spin": "singlet", "reacting_bonds": ["Ir–O 2.06 Å, order 0.44; summed over that group's 2 donor atoms, 0.87"], "charges_e": ["Ir +0.20"], "dipole_D": 1.87, "symmetry_number": 2}, "(CH3)2NNH2": {"spin": "singlet", "reacting_bonds": ["H–N 1.01 Å, order 0.99"], "dipole_D": 1.7, "symmetry_number": 1}, "Ir(CH3N(CH3)NH)(cod)": {"spin": "singlet", "reacting_bonds": ["Ir–N 2.02 Å, order 0.77; summed over that group's 2 donor atoms, 1.23"], "charges_e": ["Ir +0.15"], "dipole_D": 2.92, "symmetry_number": 1}, "Hacac": {"spin": "singlet", "reacting_bonds": ["H–O 1.01 Å, order 0.86"], "dipole_D": 3.23, "symmetry_number": 1}}, "reaction_enthalpy_at_298_K_kJ_mol": {"ωB97M-V": 101.0, "PW6B95-D3(BJ)": 97.7, "PBE0-D3(BJ)": 92.2, "r²SCAN-D4": 95.2, "range": "8.8 kJ/mol, 9% of their mean size", "signs": "agree"}, "of_which_zero_point_kJ_mol": -3.7, "reaction_entropy_at_298_K_J_mol_K": 12.5, "ωB97M-V_reaction_free_energy_at_1_bar_kJ_mol": {"100 °C": 96.3, "200 °C": 95.0, "300 °C": 93.7, "400 °C": 92.3}, "paths": [{"whole_spin": "singlet", "tries": 208, "path": "The lowest found. A lower one may exist.", "stages": [{"saddle_between": "the reactants' complex and the products' complex, by descents in DFT", "imaginary_mode_cm-1": "141i", "enthalpy_over_the_free_reactants_at_298_K_kJ_mol": {"ωB97M-V": 67.8, "PW6B95-D3(BJ)": 73.9, "PBE0-D3(BJ)": 62.8, "r²SCAN-D4": 57.3, "range": "16.6 kJ/mol, 25% of their mean size", "signs": "agree"}, "of_which_zero_point_kJ_mol": -1.6, "entropy_at_298_K_J_mol_K": -190.3, "parting": ["Ir–O 2.09 Å, order 0.35; summed over that group's 2 donor atoms, 0.37", "H–N 2.28 Å, order 0.04"], "forming": ["Ir–N 2.00 Å, order 0.76", "H–O 0.99 Å, order 0.82"], "charge_on_the_first_reactants_atoms_e": 0.06, "structure_Å": "Ir 0.00 0.00 0.00; C -3.99 1.07 -1.01; H -4.29 2.01 -1.50; H -4.75 0.31 -1.26; H -3.95 1.22 0.07; C -2.63 0.66 -1.52; O -1.65 0.99 -0.83; C -2.59 0.11 -2.86; H -3.54 0.15 -3.40; C -1.55 -0.40 -3.57; C -1.69 -0.76 -5.03; H -0.92 -0.22 -5.60; H -1.51 -1.83 -5.16; H -2.69 -0.50 -5.41; O -0.33 -0.68 -3.14; C 1.73 -1.12 -0.07; H 1.52 -2.13 -0.44; C 1.39 -0.85 1.29; H 0.94 -1.69 1.85; C 2.14 0.15 2.16; H 2.18 -0.21 3.20; H 3.19 0.21 1.83; C 1.48 1.54 2.12; H 2.22 2.34 2.32; H 0.73 1.60 2.92; C 0.75 1.79 0.81; H -0.06 2.52 0.87; C 1.32 1.59 -0.48; H 0.89 2.18 -1.30; C 2.76 1.12 -0.70; H 3.39 1.47 0.14; H 3.17 1.60 -1.60; C 2.84 -0.41 -0.84; H 2.72 -0.68 -1.90; H 3.83 -0.79 -0.53; C -2.96 -2.79 -1.08; H -2.54 -2.72 -2.09; H -4.06 -2.75 -1.14; H -2.67 -3.77 -0.64; N -2.47 -1.67 -0.29; C -3.04 -1.66 1.05; H -2.74 -2.56 1.63; H -2.68 -0.77 1.58; H -4.14 -1.63 0.99; N -1.06 -1.68 -0.26; H -0.27 -0.67 -2.15; H -0.73 -2.55 0.17"}], "lowest_complexes_found": [{"what": "the reactants' complex", "enthalpy_over_the_free_reactants_at_298_K_kJ_mol": {"ωB97M-V": -28.6, "PW6B95-D3(BJ)": -17.2, "PBE0-D3(BJ)": -17.3, "r²SCAN-D4": -21.2, "range": "11.4 kJ/mol, 54% of their mean size", "signs": "agree"}, "entropy_at_298_K_J_mol_K": -193.1, "parting": ["Ir–O 2.08 Å, order 0.39; summed over that group's 2 donor atoms, 0.65", "H–N 1.02 Å, order 0.98"], "forming": ["Ir–N 2.37 Å, order 0.22; summed over that group's 2 donor atoms, 0.24", "H–O 2.15 Å, order 0.02"], "charge_on_the_first_reactants_atoms_e": -0.15}]}], "rates": {"°C": [100, 200, 300, 400], "log10_rate_constant_cm3_per_molecule_and_s": {"ωB97M-V": [-25.9, -23.8, -22.4, -21.4], "PW6B95-D3(BJ)": [-26.8, -24.5, -23.0, -21.9], "PBE0-D3(BJ)": [-25.2, -23.3, -22.0, -21.0], "r²SCAN-D4": [-24.5, -22.7, -21.5, -20.6], "range": [2.3, 1.8, 1.5, 1.3]}, "ωB97M-V_log10_chance_per_collision": [-16.4, -14.4, -13.0, -12.0], "ωB97M-V_limited_at_300_°C_by": "a saddle", "ωB97M-V_tunnelling_factor_at_the_highest_saddle": [1.0, 1.0, 1.0, 1.0]}, "run_times": ["search over shapes, conformers and spins, with the learned potential OrbMol-v2, 2 runs (32 to 35 atoms): 167 to 185 s each on 16 vCPUs (AMD EPYC).", "ωB97X-D3(BJ) relaxations and vibrations, and single points in four functionals, in PySCF, 2 runs (32 to 35 atoms): 4,844 to 6,619 s each on 16 vCPUs (AMD EPYC, Intel Xeon).", "search over shapes, conformers and spins, with the learned potential OrbMol-v2, 2 runs (12 to 15 atoms): 20 to 67 s each on 4 vCPUs (AMD EPYC, Intel Xeon).", "ωB97X-D3(BJ) relaxations and vibrations, and single points in four functionals, in PySCF (12 atoms): 291 s on 4 vCPUs (AMD EPYC).", "ωB97X-D3(BJ) relaxations and vibrations, and single points in four functionals, in PySCF (15 atoms): 399 s on 8 vCPUs (AMD EPYC).", "search for a reaction's path, with the learned potential OrbMol-v2 (47 atoms): 5,078 s on 16 vCPUs (AMD EPYC).", "ωB97X-D3(BJ) saddle search and vibrations, and single points in four functionals, in PySCF (47 atoms): 18,530 s on 32 vCPUs (AMD EPYC).", "ωB97X-D3(BJ) relaxation of a complex, its vibrations, and single points in four functionals, in PySCF (47 atoms): 16,650 s on 32 vCPUs (AMD EPYC).", "search for a reaction's path, with the learned potential OrbMol-v2 (47 atoms): 3,160 s on 32 vCPUs (AMD EPYC)."]}